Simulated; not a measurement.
{"title": "Ordered monolayers of R–PO(OH)₂ (R = phenyl) on bare Cu(111)", "method": "Plane-wave PAW DFT in VASP 6.6.1, at 0 K with no vibrations. rev-vdW-DF2 relaxed the structures, and r²SCAN+rVV10, optB88-vdW and BEEF-vdW are single points on those. The three vdW-DFs use VASP's recommended PAW datasets at 500 eV, and r²SCAN+rVV10 harder ones at 600 eV. The single points have real-space projectors, a dipole correction and on a metal a finer mesh of k-points than the relaxations. Smearing is Gaussian, of 0.15 eV on a metal and otherwise 0.03, and energies are extrapolated to none. At each density, rigid molecules with extended chains were packed from random starts, the learned potential PET-MAD-S with D3 relaxed and varied the best of those, and DFT relaxed the lowest few. The free molecule is the lowest of up to four conformers, with its chain extended. A second search on the potential began from the lowest arrangements of the heads and their protons that it had found with ethyl tails. Where a layer seemed to lie too high it had a further start, which was built from a like layer with another tail or on a like face, or came from a longer search on the potential.", "known_errors": "This kind of calculation missed our marks against measured monolayers, each of which was compared at its measured density, or else at the one with the lowest energy per molecule. For 33 layers the change of work function was off by 0.5 to 0.6 eV (69 to 87%, by the functional), mostly too negative, which is about as poor as guessing one value. Only 8 of those were measured from a clean face, and there rev-vdW-DF2 was off by 0.4 eV (56%). The tilts of 22 were off by 23° (109%), mostly too large. The thicknesses of 13 were off by 18%, and the densities of 18 by 19%, both mostly too small. The energies are unchecked. A second, harder search of 55 random layers found a packing over 0.1 eV lower for 3 of them, by up to 0.3 eV (16%). It moved their changes of work function, which depend strongly on the packing, by about 0.14 eV (12%) on average, and by up to 1.6 eV. Finer k-points moved 16 layers' energies by at most 0.02 eV (0.3% on average). The layer is a perfect crystal with at most three molecules in its cell, on a flat face. So small a cell can space the heads unevenly, which overstates a layer's crowding. A real layer has disordered chains, domains and pinholes, and may rebuild the face, as thiolates do on Cu, Ag and Au by binding adatoms. The search started from the stated form of the head, with acidic protons free to move, so another form may be lower. No barrier to forming the layer, or to its falling apart, was calculated. The energies leave out the entropy that a gas loses on binding, and any solvent, so they don't by themselves say which density forms. ", "face": {"name": "bare Cu(111)", "made": "The slab was cut from the bulk crystal, with 4 atomic layers. The lowest 2 are held at the bulk's places. It keeps the lattice constants of r²SCAN+rVV10, and was relaxed again in each layer's own cell."}, "molecule": {"formula": "C₆H₇O₃P", "smiles": "OP(=O)(O)c1ccccc1", "R": "phenyl"}, "equation": "R–PO(OH)₂ → RPO₃H* + ½ H₂", "notation": "* marks what is on the face, and a negative energy is downhill from the clean face and the gas. A tilt is from the face's normal, and the thickness runs from the clean face's highest atom to each molecule's highest, both other than H, and is averaged over the cell's molecules. The change of work function is that of the vacuum level over the face, against that under the slab.", "layers": [{"molecules_per_nm²": 5.21, "area_per_molecule_Å²": 19.2, "molecules_in_the_cell": 2, "k_points": "5×10", "energy_of_the_equation_per_molecule_eV": {"rev-vdW-DF2": -1.19, "r²SCAN+rVV10": -1.56, "optB88-vdW": -1.46, "BEEF-vdW": -0.39}, "energy_per_area_in_rev-vdW-DF2_eV_per_nm²": -6.2, "change_of_work_function_eV": {"rev-vdW-DF2": -1.38, "r²SCAN+rVV10": -1.43, "optB88-vdW": -1.26, "BEEF-vdW": -1.21}, "work_function_of_the_clean_slab_eV": {"rev-vdW-DF2": 5.07, "r²SCAN+rVV10": 4.95, "optB88-vdW": 5.08, "BEEF-vdW": 4.99}, "tilt_of_each_tail_degrees": [11, 18], "thickness_Å": 7.2, "each_molecule's_bonds_to_the_face_Å": ["O–Cu 1.98, O–Cu 2.07", "O–Cu 1.99, O–Cu 2.00"], "packings_relaxed_with_the_potential": 240, "DFT's_other_packings_above_it_eV_per_molecule": [0.01, 0.05, 0.1, 0.1]}, {"molecules_per_nm²": 4.55, "area_per_molecule_Å²": 22.0, "molecules_in_the_cell": 2, "k_points": "6×6", "energy_of_the_equation_per_molecule_eV": {"rev-vdW-DF2": -1.65, "r²SCAN+rVV10": -1.99, "optB88-vdW": -1.92, "BEEF-vdW": -1.01}, "energy_per_area_in_rev-vdW-DF2_eV_per_nm²": -7.5, "change_of_work_function_eV": {"rev-vdW-DF2": -1.2, "r²SCAN+rVV10": -1.25, "optB88-vdW": -1.14, "BEEF-vdW": -1.02}, "work_function_of_the_clean_slab_eV": {"rev-vdW-DF2": 5.08, "r²SCAN+rVV10": 4.96, "optB88-vdW": 5.09, "BEEF-vdW": 4.99}, "tilt_of_each_tail_degrees": [29, 30], "thickness_Å": 6.8, "each_molecule's_bonds_to_the_face_Å": ["O–Cu 2.01, O–Cu 2.05", "O–Cu 2.00, O–Cu 2.02"], "packings_relaxed_with_the_potential": 239, "DFT's_other_packings_above_it_eV_per_molecule": [0.07, 0.07]}, {"molecules_per_nm²": 3.64, "area_per_molecule_Å²": 27.4, "molecules_in_the_cell": 1, "k_points": "7×10", "energy_of_the_equation_per_molecule_eV": {"rev-vdW-DF2": -1.62, "r²SCAN+rVV10": -1.95, "optB88-vdW": -1.87, "BEEF-vdW": -1.07}, "energy_per_area_in_rev-vdW-DF2_eV_per_nm²": -5.9, "change_of_work_function_eV": {"rev-vdW-DF2": -1.31, "r²SCAN+rVV10": -1.38, "optB88-vdW": -1.25, "BEEF-vdW": -1.16}, "work_function_of_the_clean_slab_eV": {"rev-vdW-DF2": 5.07, "r²SCAN+rVV10": 4.95, "optB88-vdW": 5.08, "BEEF-vdW": 4.99}, "tilt_of_each_tail_degrees": [43], "thickness_Å": 6.5, "each_molecule's_bonds_to_the_face_Å": ["O–Cu 2.09, O–Cu 2.09, O–Cu 2.28"], "packings_relaxed_with_the_potential": 208, "DFT's_other_packings_above_it_eV_per_molecule": [0.03, 0.03]}], "between_the_densities": {"molecules_per_nm²_with_the_lowest_energy_per_molecule": {"rev-vdW-DF2": 4.55, "r²SCAN+rVV10": 4.55, "optB88-vdW": 4.55, "BEEF-vdW": 3.64}, "one_density_is_within_0.05_eV_of_the_lowest_in_every_method": true, "energy_of_each_added_molecule_eV": {"from 3.64 to 4.55 per nm²": {"rev-vdW-DF2": -1.7, "r²SCAN+rVV10": -2.1, "optB88-vdW": -2.1, "BEEF-vdW": -0.8}, "from 4.55 to 5.21 per nm²": {"rev-vdW-DF2": 2.0, "r²SCAN+rVV10": 1.4, "optB88-vdW": 1.7, "BEEF-vdW": 3.9}}, "note": "An added molecule's energy is a small difference between two layers, which magnifies their errors several times."}, "structure_of_one_layer": {"molecules_per_nm²": 4.55, "cell_Å": [[-5.035, 4.36, 0.0], [-5.035, -4.36, 0.0], [0.0, 0.0, 36.0]], "atoms_Å": ["Cu -1.26 -0.73 1.00 held", "Cu -5.04 2.91 3.06 held", "Cu -3.78 2.15 5.12", "Cu -2.51 1.42 7.13", "Cu -5.04 -2.91 1.00 held", "Cu -8.81 0.73 3.06 held", "Cu -7.55 -0.04 5.15", "Cu -6.31 -0.76 7.29", "Cu -5.04 1.45 1.00 held", "Cu -3.78 0.73 3.06 held", "Cu -2.51 -0.03 5.12", "Cu -1.31 -0.75 7.27", "Cu -8.81 -0.73 1.00 held", "Cu -7.55 -1.45 3.06 held", "Cu -6.27 -2.19 5.16", "Cu -5.00 -2.96 7.26", "Cu -7.55 1.45 1.00 held", "Cu -6.29 0.73 3.06 held", "Cu -5.05 -0.01 5.16", "Cu -3.77 -0.76 7.14", "Cu -2.52 1.45 1.00 held", "Cu -1.26 0.73 3.06 held", "Cu -0.01 -0.02 5.18", "Cu -8.80 -0.78 7.19", "Cu -6.29 -0.73 1.00 held", "Cu -5.04 -1.45 3.06 held", "Cu -3.78 -2.21 5.12", "Cu -7.55 1.41 7.15", "Cu -3.78 -0.73 1.00 held", "Cu -2.52 -1.45 3.06 held", "Cu -6.28 2.17 5.16", "Cu -5.01 1.42 7.25", "O -4.63 1.98 9.15", "P -5.79 2.47 10.03", "O -6.78 1.32 10.41", "O -6.61 3.57 9.30", "C -5.13 3.05 11.59", "C -3.86 3.64 11.61", "C -3.27 3.97 12.83", "C -3.95 3.72 14.03", "C -5.24 3.17 14.00", "C -5.83 2.83 12.78", "H -6.77 4.83 10.01", "H -3.33 3.81 10.68", "H -2.27 4.41 12.85", "H -3.48 3.97 14.98", "H -5.78 2.99 14.93", "H -6.82 2.37 12.76", "O 0.46 1.56 9.21", "P -0.56 2.32 10.07", "O -1.76 1.40 10.49", "O -1.12 3.55 9.31", "C 0.11 2.92 11.62", "C 0.90 4.07 11.63", "C 1.36 4.59 12.84", "C 1.03 3.95 14.04", "C 0.26 2.79 14.03", "C -0.20 2.27 12.82", "H -1.50 4.76 9.99", "H 1.14 4.59 10.70", "H 1.96 5.50 12.84", "H 1.38 4.37 14.99", "H 0.01 2.29 14.97", "H -0.81 1.37 12.81"]}, "run_times": ["rev-vdW-DF2 relaxation of a molecule in VASP, with the learned potential PET-MAD-S choosing the steps, 2 runs (17 atoms): 363 to 450 s each on 32 vCPUs (AMD EPYC, Intel Xeon).", "single points of a molecule in VASP, in rev-vdW-DF2, optB88-vdW, BEEF-vdW (17 atoms): 207 s on 32 vCPUs (Intel Xeon).", "single points of a molecule in VASP, in r²SCAN+rVV10 (17 atoms): 248 s on 32 vCPUs (AMD EPYC).", "rev-vdW-DF2 relaxation of a molecule in VASP, with the learned potential PET-MAD-S choosing the steps (2 atoms): 160 s on 8 vCPUs (AMD EPYC).", "single points of a molecule in VASP, in rev-vdW-DF2, optB88-vdW, BEEF-vdW (2 atoms): 206 s on 8 vCPUs (AMD EPYC).", "single points of a molecule in VASP, in r²SCAN+rVV10 (2 atoms): 183 s on 8 vCPUs (AMD EPYC).", "search over packings with the learned potential PET-MAD-S and D3, 13 runs (52 to 64 atoms): 232 to 430 s each on 32 vCPUs (AMD EPYC, Intel Xeon).", "rev-vdW-DF2 relaxation in VASP, with the learned potential PET-MAD-S choosing the steps, 8 runs (60 to 64 atoms): 1,852 to 5,116 s each on 32 vCPUs (AMD EPYC).", "rev-vdW-DF2 relaxation in VASP, with the learned potential PET-MAD-S choosing the steps, 11 runs (20 to 36 atoms): 798 to 4,857 s each on 16 vCPUs (AMD EPYC, Intel Xeon).", "single points in VASP, in rev-vdW-DF2, optB88-vdW, BEEF-vdW, 4 runs (60 to 64 atoms): 2,289 to 2,972 s each on 32 vCPUs (AMD EPYC).", "single points in VASP, in rev-vdW-DF2, optB88-vdW, BEEF-vdW, 6 runs (20 to 36 atoms): 1,469 to 4,266 s each on 16 vCPUs (AMD EPYC, Intel Xeon).", "single points in VASP, in r²SCAN+rVV10, 6 runs (20 to 64 atoms): 846 to 3,308 s each on 32 vCPUs (AMD EPYC).", "single points in VASP, in rev-vdW-DF2, with spin, 2 runs (60 to 64 atoms): 1,017 to 1,284 s each on 32 vCPUs (AMD EPYC).", "search over packings with the learned potential PET-MAD-S and D3, 6 runs (32 to 36 atoms): 190 to 274 s each on 16 vCPUs (AMD EPYC, Intel Xeon).", "single points in VASP, in rev-vdW-DF2, with spin (36 atoms): 538 s on 16 vCPUs (AMD EPYC)."]}